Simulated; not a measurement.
{"reaction": "SiH2(N(CH3)2)(OH) + H2O → SiH(N(CH3)2)(OH)2 + H2", "what": "Protolysis in the gas: the OH of H2O takes the place of H on Si, and that leaves with its H.", "about": "One reaction of two uncharged molecules in the gas. The first is a precursor for atomic layer or chemical vapour deposition, a fragment of one or the product of its earlier exchanges, and the other a co-reactant, etchant, by-product or radical that it may meet. Such reactions run where doses overlap, and are only analogues of those on a surface. The reaction was listed by rule, so the same pair may react faster in another way, and its molecules may never have been made. Each is taken as a monomer, though some, such as BH3 and many of Al's, dimerise. Formulas show which atoms are joined, and no multiple bonds.", "method": {"program": "PySCF 2.15.1, in Gaussian basis sets with density fitting. Elements beyond Kr have scalar-relativistic core potentials, and lighter ones no relativity.", "search": "The learned potential OrbMol-v2 searched each molecule's shapes, conformers and spins. It sought the path from random guesses with the bonds half made, and by drawing the free molecules together, and followed each saddle down on both sides. Isomers of one complex are taken to interconvert freely.", "structures": "The lowest few forms of each molecule and the lowest path's saddles were relaxed in ωB97X-D3(BJ), in def2-TZVP with def2-SVP on C and H. So were that path's intermediates, and the reactants' complex and the deepest one where the potential binds them by over 34 kJ/mol, in one whole spin. That functional also gave the harmonic vibrations (by finite differences), the dipoles, the Mayer bond orders and the Hirshfeld charges, whose free atoms are spherical, spin-restricted Hartree–Fock ones.", "energies": "Single points on those structures in def2-TZVPD, with no counterpoise correction. ωB97M-V is the main method, and each molecule has the spin that is lowest in it. Open shells are unrestricted, and so is a singlet saddle, pair's complex or molecule with a partly filled d shell, where ωB97X-D3(BJ) finds that lower. Those states were tested for stability only in that functional, from which the others start. The d⁰ molecules of Cr, Ru and Os were tested too, unless a doubt says otherwise, but are taken as open shells only where all four functionals prefer that by 8 kJ/mol or more, since exact exchange favours it. Other singlet molecules are restricted and untested. r²SCAN has no exact exchange, and usually puts barriers too low. Spin–orbit coupling is left out, but for the levels of free O, OH and halogen atoms, which are from separate first-order PBE0 runs in our DFT code.", "CCSD(T)": "On restricted Hartree–Fock orbitals with a frozen core, in def2-TZVPP, plus MP2's change on going to def2-QZVPP. It isn't extrapolated to a complete basis. Transition metals' outer s and p shells, and the d shells of Ga to Br and In to I, are correlated in these valence bases with no counterpoise correction, which overbinds their saddles and complexes (by up to 26 kJ/mol, or 39%, in a few tests in MP2).", "thermal_terms": "Ideal gases at 1 bar, of rigid rotors with unscaled harmonic vibrations, each in one conformer. The entropy of modes under about 100 cm⁻¹ is damped by Grimme's formula. All the methods share these terms.", "rates": "Transition-state theory from the free reactants over each saddle, with Eckart's tunnelling. That is in series with their meeting, as hard spheres 5 Å across, and with the products' parting, by detailed balance with such a meeting (or for a single product, with its falling apart at kT/h). They're forward rates, in the limit of high pressure, with any complex in a steady state. An error of 10 kJ/mol changes one eightfold at 300 °C. The shared entropies' error can be tenfold too, and isn't in the spread."}, "known_errors": ["Against measurements on small molecules, ωB97M-V missed three of our five marks. Its reaction enthalpies are off by 7 kJ/mol on average (8%) in 27 cases with no transition metal, which passed, and by 20 (24%) in 14 with one, which missed. Its 16 rates of abstraction are off threefold on average, which passed. Its 12 other rates are off twentyfold, and their changes between like cases by 106%, which missed. The worst are its only two of transition metals: Ti(NMe2)4 with NH3 is ten million times too slow, for no known reason, and Fe(CO)4 with H2, which changes spin, 20,000 times too fast. Its 20 activation energies are off by 7 kJ/mol (42%), which missed. In that order CCSD(T), which lacks that Ti case, is off by 6%, 16%, elevenfold, eightfold and 21%. Four more cases have no calculated rate. Nearly all the rates are of silanes and germanes, and none is of Mo, W, Ru, Rh or Ir, nor of an exchange between centres, a silylation, an addition to an oxo or a transfer of O.", "In 47 random cases with a rate, most of them small, a separate search from other random starts gave one over ten times higher in 1 (2%), by 300,000 times, and over ten times lower in 2.", "DFT refines only the potential's lowest saddle for a stage, unless that fails. "], "molecules": {"SiH2(N(CH3)2)(OH)": {"spin": "singlet", "reacting_bonds": ["Si–H 1.49 Å, order 0.94"], "charges_e": ["Si +0.41"], "dipole_D": 2.1, "symmetry_number": 1}, "H2O": {"spin": "singlet", "reacting_bonds": ["H–O 0.96 Å, order 1.00"], "dipole_D": 2.05, "symmetry_number": 2}, "SiH(N(CH3)2)(OH)2": {"spin": "singlet", "reacting_bonds": ["Si–O 1.64 Å, order 1.25"], "charges_e": ["Si +0.47"], "dipole_D": 1.52, "symmetry_number": 1}, "H2": {"spin": "singlet", "reacting_bonds": ["H–H 0.76 Å, order 1.00"], "dipole_D": 0.0, "symmetry_number": 2}}, "reaction_enthalpy_at_298_K_kJ_mol": {"ωB97M-V": -108.3, "PW6B95-D3(BJ)": -107.0, "PBE0-D3(BJ)": -100.6, "r²SCAN-D4": -113.8, "CCSD(T)": -107.7, "range": "13.2 kJ/mol, 12% of their mean size", "signs": "agree"}, "of_which_zero_point_kJ_mol": -13.4, "reaction_entropy_at_298_K_J_mol_K": -31.6, "ωB97M-V_reaction_free_energy_at_1_bar_kJ_mol": {"100 °C": -96.6, "200 °C": -93.9, "300 °C": -91.5, "400 °C": -89.3}, "paths": [{"whole_spin": "singlet", "tries": 208, "path": "The lowest found. A lower one may exist.", "stages": [{"saddle_between": "the reactants' complex and the products' complex, by descents on the potential, whose saddle is like this one", "imaginary_mode_cm-1": "1136i", "enthalpy_over_the_free_reactants_at_298_K_kJ_mol": {"ωB97M-V": 113.5, "PW6B95-D3(BJ)": 112.9, "PBE0-D3(BJ)": 105.9, "r²SCAN-D4": 99.5, "CCSD(T)": 123.0, "range": "23.5 kJ/mol, 21% of their mean size", "signs": "agree"}, "of_which_zero_point_kJ_mol": 2.0, "entropy_at_298_K_J_mol_K": -166.6, "parting": ["Si–H 1.78 Å, order 0.49", "H–O 1.14 Å, order 0.53"], "forming": ["Si–O 1.88 Å, order 0.66", "H–H 1.13 Å, order 0.37"], "other_bonds_between_the_two": ["Si–H 1.89 Å, order 0.15"], "charge_on_the_first_reactants_atoms_e": -0.1, "structure_Å": "C 0.00 0.00 0.00; H -0.55 -0.37 -0.87; H 0.73 0.75 -0.35; H -0.72 0.51 0.67; N 0.67 -1.09 0.69; C 1.40 -0.63 1.86; H 0.72 -0.12 2.57; H 2.19 0.10 1.57; H 1.88 -1.47 2.38; Si 0.63 -2.68 0.06; H -0.30 -2.49 -1.08; H 1.39 -3.24 1.58; O 1.84 -3.46 -0.77; H 2.61 -3.70 -0.24; O -0.48 -3.95 0.89; H -0.57 -4.76 0.36; H 0.47 -3.88 1.51"}], "lowest_complexes_found": [{"what": "the reactants' complex", "enthalpy_over_the_free_reactants_at_298_K_kJ_mol": {"ωB97M-V": -27.2, "PW6B95-D3(BJ)": -23.1, "PBE0-D3(BJ)": -28.8, "r²SCAN-D4": -31.3, "range": "8.2 kJ/mol, 30% of their mean size", "signs": "agree"}, "entropy_at_298_K_J_mol_K": -140.7, "parting": ["Si–H 1.49 Å, order 0.94", "H–O 0.98 Å, order 0.97"], "forming": ["Si–O 3.29 Å, order 0.05", "H–H 3.14 Å, order 0.00"], "charge_on_the_first_reactants_atoms_e": 0.0}]}], "rates": {"°C": [100, 200, 300, 400], "log10_rate_constant_cm3_per_molecule_and_s": {"ωB97M-V": [-30.6, -27.2, -25.0, -23.3], "PW6B95-D3(BJ)": [-30.5, -27.2, -24.9, -23.3], "PBE0-D3(BJ)": [-29.5, -26.4, -24.3, -22.7], "r²SCAN-D4": [-28.6, -25.7, -23.7, -22.2], "CCSD(T)": [-31.9, -28.3, -25.8, -24.1], "range": [3.3, 2.6, 2.1, 1.9]}, "ωB97M-V_log10_chance_per_collision": [-21.3, -18.0, -15.8, -14.2], "ωB97M-V_limited_at_300_°C_by": "a saddle", "ωB97M-V_tunnelling_factor_at_the_highest_saddle": [2.6, 1.7, 1.4, 1.3]}, "run_times": ["search over shapes, conformers and spins, with the learned potential OrbMol-v2, 4 runs (2 to 15 atoms): 12 to 42 s each on 4 vCPUs (AMD EPYC, Intel Xeon).", "ωB97X-D3(BJ) relaxations and vibrations, and single points in four functionals, in PySCF, 2 runs (14 to 15 atoms): 433 to 524 s each on 8 vCPUs (Intel Xeon).", "ωB97X-D3(BJ) relaxations and vibrations, and single points in four functionals, in PySCF, 2 runs (2 to 3 atoms): 8 to 18 s each on 4 vCPUs (AMD EPYC).", "search for a reaction's path, with the learned potential OrbMol-v2, 2 runs (17 atoms): 551 to 601 s each on 16 vCPUs (AMD EPYC).", "ωB97X-D3(BJ) saddle search and vibrations, and single points in four functionals, in PySCF (17 atoms): 958 s on 8 vCPUs (AMD EPYC).", "ωB97X-D3(BJ) relaxation of a complex, its vibrations, and single points in four functionals, in PySCF (17 atoms): 639 s on 8 vCPUs (AMD EPYC).", "CCSD(T) in a triple-zeta basis, and MP2 in that and a quadruple-zeta one, in PySCF, 2 runs (15 to 17 atoms): 1,077 to 2,090 s each on 16 vCPUs (AMD EPYC).", "CCSD(T) in a triple-zeta basis, and MP2 in that and a quadruple-zeta one, in PySCF (14 atoms): 507 s on 8 vCPUs (AMD EPYC).", "CCSD(T) in a triple-zeta basis, and MP2 in that and a quadruple-zeta one, in PySCF, 2 runs (2 to 3 atoms): 4 to 5 s each on 4 vCPUs (AMD EPYC)."]}